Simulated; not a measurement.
{"material": "P4₁2₁2 SiO₂(101) on R-3c TeO₃(0001)", "family": "junctions of semiconductors and insulators", "design": {"substrate": "TeO3", "film": "SiO2 P4_12_12", "fit": 1}, "method": "One abrupt interface between two stoichiometric slabs in vacuum, at 0 K, with the film strained to the substrate. Indices are on the axes of each space group's standard setting. Each crystal was relaxed beforehand in r²SCAN+rVV10 in VASP. The learned potential PET-MAD ranked its faces and endings, and with D3 chose the arrangement, and but for magnetic metals and some other magnets set the film's thinning and inner displacements and each slab's far face, which DFT holds as they are. r²SCAN+rVV10 in our DFT code (PAW, 480 eV, dipole correction) relaxed up to 6 Å on each side of the interface, and the same atoms of each slab alone, for up to three pairs of endings. The values are those of the pair with the highest work of separation less the cost of its two cuts, which is the potential's less what the bare slabs gain in DFT. Band edges are those of the unstrained bulk crystals in HSE06, plus any spin–orbit shift from r²SCAN in VASP, lined up by the atoms' potentials in each slab's middle, and followed to the interface along any field there.", "check_against_measurements": {"summary": "The valence offsets were compared with published measurements on 103 pairs, whatever face was measured, and the conduction offsets on 40, many of them derived from measured gaps. They were 0.91 and 0.93 eV off (root mean square). Half of the valence offsets were within 0.38 eV, but 19 missed by over 1 eV, and the worst by 3.9 eV. Sorted afterwards, those with a face that is said to be made neutral by a partly filled plane, or with a warning of a field, did no better than predicting no change, and those with a gap of over 6 eV were about 1.2 eV off. The work and the dipole are unchecked. About a fifth of the library was added after this comparison: most of its magnets, ordered alloys and semimetals, every crystal of over 24 atoms, and those with Pr, Nd or a noble gas.", "properties": {"valence offset": {"bar": "missed, with a mean error in a change of 0.92 eV, against a bar of 0.35 and 1.76 for predicting no change", "least_change_taken_as_resolved": "0.95 eV"}, "conduction offset": {"bar": "missed, with a mean error in a change of 0.70 eV, against a bar of 0.35 and 1.42 for predicting no change", "least_change_taken_as_resolved": "0.95 eV"}}}, "known_limit": "Our DFT code often warns that a k-mesh, which is shifted off Γ, lacks the crystal's symmetry. For 107 bulk crystals with that warning, the HSE06 gaps were within 0.1 eV of VASP's. Its effect on the slabs is untested.", "warnings": ["Nothing tests how far the two crystals would react in time, or whether this interface could be grown. Other faces, endings or oxygen contents can give very different values."], "caution": "Some of these results are doubtful; see the notes after them.", "substrate": {"formula": "TeO3", "space_group": "R-3c", "lattice_lengths_A": [4.883, 4.883, 13.041], "face": "(0001)", "cells_in_the_ending": 2, "outer_planes_before_relaxing": "O₃, Te₂ at 1.1 Å, O₆ at 2.2 Å", "on_the_relaxed_bare_face": "each element's outermost atom lies at a depth of 0.0 Å for O and 1.4 Å for Te", "hse06_gap_eV": 3.15, "r2scan_rvv10_gap_without_spin_orbit_coupling_eV": 2.13, "spin_orbit_coupling_included": true, "bare_ionisation_energy_eV": 11.29, "bare_electron_affinity_eV": 8.14}, "film": {"formula": "SiO2", "space_group": "P4_12_12", "lattice_lengths_A": [4.954, 4.954, 6.855], "face": "(101)", "cells_in_the_ending": 1, "outer_planes_before_relaxing": "O, SiO at 1.5 Å, SiO₂ at 2.0 Å, SiO₂ at 2.5 Å", "on_the_relaxed_bare_face": "each element's outermost atom lies at a depth of 0.0 Å for O and 1.1 Å for Si", "note": "The lattice lengths are the unstrained crystal's, and the bare levels the strained film's.", "hse06_gap_eV": 7.56, "r2scan_rvv10_gap_without_spin_orbit_coupling_eV": 6.27, "spin_orbit_coupling_included": false, "bare_ionisation_energy_eV": 11.62, "bare_electron_affinity_eV": 4.06}, "fit": "1 cell of SiO₂(101) on 2 of TeO₃(0001), with [010] along [2-1-10], in 41.3 Å² and 132 atoms; the film is strained by +0.0% and −1.4% in the plane and −0.1% along its normal", "values": {"valence_offset_eV": 0.59, "conduction_offset_eV": 5.0, "work_of_separation_J_per_m2": 2.95, "shortest_distance_across_A": 1.67, "interface_dipole_eV": 0.93, "alignment": "staggered (type II), with the lower conduction edge in TeO₃ and the higher valence edge in SiO₂"}, "standard_errors": {"valence_offset_eV": 0.21, "conduction_offset_eV": 0.21, "interface_dipole_eV": 0.21}, "definitions": {"valence_offset_eV": "The film's valence edge less the substrate's.", "conduction_offset_eV": "The film's conduction edge less the substrate's.", "work_of_separation_J_per_m2": "The energy to part the interface into two relaxed slabs, with the film still strained.", "shortest_distance_across_A": "The shortest distance between an atom of the substrate and one of the film.", "interface_dipole_eV": "How far joining raises the film's levels against the substrate's, from where a common vacuum level puts them.", "standard_errors": "Rough allowances for tied endings, a field in a slab, charge in r²SCAN's bands or a semimetal's gap on the k-mesh. They aren't statistical, and leave out the method's own error."}, "search": ["the learned potential PET-MAD, with D3's dispersion, relaxed 64 placings of 2 pairs of endings, and has a work of separation of 2.78 J/m² for this one", "TeO₃(0001) is made neutral by a partly filled outer plane, and ends, before relaxing and in 2 cells of its face, in O₃, Te₂ at 1.1 Å, O₆ at 2.2 Å", "SiO₂ ends, before relaxing and in one cell of its face, in O, SiO at 1.5 Å, SiO₂ at 2.0 Å, SiO₂ at 2.5 Å", "SiO₂ is chiral, and the search may have laid it in either hand"], "other_endings": [], "bonding": "shortest distance across 1.67 Å (Si–O, the film's atom first); contacts within 1.17 times their covalent radii and 0.7 Å of both atoms' shortest: Si–O 2.4 per nm² at 1.67 Å, O–Te 2.4 per nm² at 1.91 Å", "structure": {"cell_A": [[2.442, 4.229, 0.0], [-7.325, 4.229, 0.0], [0.0, 0.0, 53.76]], "symbols": "O O O Te Te O O O O O O Te Te O O O O O O Te Te O O O O O O Te Te O O O O O O Te Te O O O O O O Te Te O O O O O O Te Te O O O O O O Te Te O O O O O O Te Te O O O O Si O O Si O O Si O O Si O O Si O O Si O O Si O O Si O O Si O O Si O O Si O O Si O O Si O O Si O O Si O O Si O O Si O O Si O O Si O O Si O", "substrate_atoms": 72, "positions_from_the_learned_potential_A": [[1.72, 4.54, 7.15], [0.35, 1.13, 6.96], [-3.0, 1.97, 6.59], [-2.31, 1.37, 8.14], [-5.03, 5.65, 8.12], [-3.27, 2.68, 9.21], [-5.61, 4.11, 9.07], [-3.31, 5.72, 9.15], [1.57, 2.76, 9.25], [-0.69, 4.1, 8.99], [-0.81, 1.51, 9.32], [-2.43, 6.99, 10.3], [0.01, 2.85, 10.39], [-4.03, 7.14, 11.39], [-1.71, 5.59, 11.39], [-4.03, 4.13, 11.38], [-1.59, 2.91, 11.41], [0.75, 1.42, 11.43], [0.86, 4.2, 11.42], [-7.31, 4.23, 12.54], [-2.46, 4.23, 12.54], [-0.88, 1.3, 13.62], [-3.13, 2.82, 13.62], [-0.88, 4.34, 13.62], [-3.32, 5.53, 13.62], [-5.57, 7.05, 13.62], [-5.76, 4.34, 13.62], [-2.44, 1.41, 14.71], [-4.88, 5.64, 14.71], [-1.56, 5.75, 15.8], [0.69, 4.23, 15.8], [-1.56, 2.71, 15.8], [0.88, 1.52, 15.8], [-4.2, 4.23, 15.8], [-4.01, 6.94, 15.8], [-4.88, 2.82, 16.88], [-0.0, 2.82, 16.88], [-5.76, 4.12, 17.97], [-0.69, 1.41, 17.97], [1.56, 2.93, 17.97], [-0.88, 4.12, 17.97], [-3.13, 5.64, 17.97], [-3.32, 2.93, 17.97], [-0.0, 0.0, 19.06], [-2.44, 4.23, 19.06], [0.88, 4.34, 20.14], [-4.2, 7.05, 20.14], [-6.45, 5.53, 20.14], [-4.01, 4.34, 20.14], [-1.76, 2.82, 20.14], [-1.56, 5.53, 20.14], [-2.44, 1.42, 21.24], [-4.89, 5.63, 21.24], [-3.27, 2.76, 22.36], [-5.59, 4.22, 22.4], [-3.31, 5.69, 22.33], [-5.74, 6.97, 22.34], [-0.72, 4.22, 22.31], [-0.87, 1.53, 22.36], [-2.42, 6.99, 23.43], [0.02, 2.86, 23.44], [-4.03, 7.0, 24.55], [-1.69, 5.51, 24.38], [-4.1, 4.03, 24.7], [-1.45, 2.93, 24.78], [0.72, 1.48, 24.56], [0.95, 4.25, 24.45], [-4.81, 8.4, 25.58], [-2.5, 4.26, 25.69], [-2.64, 2.91, 27.09], [-2.62, 5.63, 26.83], [-6.1, 4.59, 26.89], [-4.65, 3.83, 47.17], [-5.55, 4.02, 45.95], [0.49, 0.9, 46.0], [-3.94, 6.91, 45.41], [-0.64, 4.78, 45.07], [-1.99, 1.67, 45.19], [-0.06, 3.33, 45.14], [-0.33, 1.72, 44.95], [-4.71, 4.51, 44.58], [-2.12, 5.07, 44.75], [-3.66, 5.69, 44.44], [-0.06, 1.34, 43.41], [-3.6, 6.18, 42.92], [-0.58, 1.4, 41.88], [-1.77, 2.49, 41.87], [1.29, 4.18, 41.46], [-3.02, 6.29, 41.43], [-4.28, 3.15, 41.35], [-2.4, 4.88, 40.96], [-2.75, 3.31, 40.88], [0.61, 1.75, 40.85], [-4.22, 6.74, 40.45], [1.56, 2.98, 40.42], [-2.52, 2.77, 39.37], [1.2, 3.44, 38.92], [-3.09, 2.85, 37.87], [-4.28, 3.94, 37.84], [-1.23, 5.63, 37.45], [1.79, 3.51, 37.42], [-6.79, 4.6, 37.34], [-4.91, 6.33, 36.95], [-5.26, 4.76, 36.86], [-1.9, 3.2, 36.84], [0.59, 3.96, 36.44], [-0.95, 4.43, 36.41], [-5.03, 4.22, 35.36], [-1.31, 4.89, 34.91], [-5.61, 4.3, 33.86], [0.54, 1.16, 33.83], [-3.74, 7.08, 33.43], [-0.72, 4.96, 33.41], [-1.98, 1.82, 33.33], [-0.1, 3.55, 32.93], [-0.45, 1.98, 32.85], [-4.42, 4.65, 32.83], [-1.92, 5.4, 32.45], [-3.45, 5.88, 32.39], [-0.3, 1.49, 31.33], [-3.75, 6.31, 30.89], [-0.71, 1.48, 29.77], [-2.26, 1.88, 29.51], [2.03, 4.24, 29.24], [-3.27, 5.97, 29.37], [-4.61, 2.84, 28.98], [-2.65, 4.47, 29.34], [-3.05, 3.04, 28.7], [0.14, 2.55, 28.93], [-4.63, 6.08, 28.52], [1.57, 2.98, 28.36], [1.26, 3.34, 26.79]], "relaxed_positions_A": [[1.72, 4.54, 7.15], [0.35, 1.13, 6.96], [-3.0, 1.97, 6.59], [-2.31, 1.37, 8.14], [-5.03, 5.65, 8.12], [-3.27, 2.68, 9.21], [-5.61, 4.11, 9.07], [-3.31, 5.72, 9.15], [1.57, 2.76, 9.25], [-0.69, 4.1, 8.99], [-0.81, 1.51, 9.32], [-2.43, 6.99, 10.3], [0.01, 2.85, 10.39], [-4.03, 7.14, 11.39], [-1.71, 5.59, 11.39], [-4.03, 4.13, 11.38], [-1.59, 2.91, 11.41], [0.75, 1.42, 11.43], [0.86, 4.2, 11.42], [-7.31, 4.23, 12.54], [-2.46, 4.23, 12.54], [-0.88, 1.3, 13.62], [-3.13, 2.82, 13.62], [-0.88, 4.34, 13.62], [-3.32, 5.53, 13.62], [-5.57, 7.05, 13.62], [-5.76, 4.34, 13.62], [-2.44, 1.41, 14.71], [-4.88, 5.64, 14.71], [-1.56, 5.75, 15.8], [0.69, 4.23, 15.8], [-1.56, 2.71, 15.8], [0.88, 1.52, 15.8], [-4.2, 4.23, 15.8], [-4.01, 6.94, 15.8], [-4.88, 2.82, 16.88], [0.0, 2.82, 16.88], [-5.76, 4.12, 17.97], [-0.69, 1.41, 17.97], [1.56, 2.93, 17.97], [-0.88, 4.12, 17.97], [-3.13, 5.64, 17.97], [-3.32, 2.93, 17.97], [0.0, 0.0, 19.06], [-2.44, 4.23, 19.06], [0.88, 4.34, 20.14], [-4.2, 7.05, 20.14], [-6.45, 5.53, 20.14], [-4.01, 4.34, 20.14], [-1.76, 2.82, 20.14], [-1.56, 5.53, 20.14], [-2.43, 1.42, 21.24], [-4.89, 5.63, 21.24], [-3.29, 2.74, 22.35], [-5.56, 4.22, 22.39], [-3.31, 5.71, 22.31], [-5.75, 6.95, 22.32], [-0.7, 4.21, 22.3], [-0.88, 1.55, 22.35], [-2.42, 6.98, 23.42], [0.02, 2.86, 23.44], [-4.02, 7.01, 24.52], [-1.71, 5.5, 24.35], [-4.09, 4.01, 24.68], [-1.44, 2.94, 24.76], [0.7, 1.48, 24.54], [0.96, 4.23, 24.42], [-4.8, 8.39, 25.56], [-2.5, 4.26, 25.67], [-2.65, 2.94, 27.06], [-2.67, 5.63, 26.78], [-6.09, 4.56, 26.85], [-4.65, 3.85, 47.15], [-5.55, 4.04, 45.93], [0.49, 0.93, 45.98], [-3.94, 6.94, 45.38], [-0.64, 4.81, 45.05], [-1.99, 1.69, 45.17], [-0.07, 3.36, 45.12], [-0.33, 1.74, 44.92], [-4.72, 4.53, 44.55], [-2.12, 5.1, 44.73], [-3.67, 5.72, 44.42], [-0.06, 1.36, 43.39], [-3.6, 6.21, 42.89], [-0.58, 1.43, 41.85], [-1.77, 2.52, 41.85], [1.28, 4.21, 41.44], [-3.02, 6.32, 41.41], [-4.28, 3.18, 41.33], [-2.4, 4.91, 40.93], [-2.75, 3.34, 40.85], [0.61, 1.78, 40.83], [-4.22, 6.76, 40.43], [1.56, 3.0, 40.4], [-2.52, 2.8, 39.35], [1.2, 3.46, 38.9], [-3.09, 2.87, 37.85], [-4.28, 3.97, 37.82], [-1.23, 5.66, 37.42], [1.79, 3.54, 37.4], [-6.79, 4.63, 37.32], [-4.91, 6.36, 36.92], [-5.26, 4.79, 36.84], [-1.91, 3.23, 36.81], [0.59, 3.98, 36.41], [-0.95, 4.45, 36.39], [-5.03, 4.25, 35.34], [-1.31, 4.92, 34.89], [-5.61, 4.33, 33.83], [0.53, 1.19, 33.8], [-3.74, 7.11, 33.41], [-0.72, 4.99, 33.38], [-1.98, 1.85, 33.3], [-0.1, 3.58, 32.91], [-0.45, 2.01, 32.83], [-4.42, 4.68, 32.8], [-1.92, 5.43, 32.42], [-3.45, 5.9, 32.37], [-0.3, 1.52, 31.3], [-3.76, 6.35, 30.87], [-0.72, 1.51, 29.74], [-2.27, 1.91, 29.49], [2.03, 4.26, 29.22], [-3.28, 5.99, 29.35], [-4.62, 2.86, 28.93], [-2.66, 4.5, 29.31], [-3.06, 3.07, 28.68], [0.12, 2.57, 28.89], [-4.64, 6.1, 28.49], [1.57, 3.0, 28.35], [1.27, 3.36, 26.76]], "largest_force_eV_per_A": 0.032}, "notes_on_the_results": {"warnings": ["The slab of TeO₃ carries a field, by which its levels are put 0.21 eV higher at the interface than in its middle. The values are less sure for that.", "Alone, the slab of TeO₃ has states deep in its gap, as a face that isn't fully reconstructed does. Its bare levels, the dipole and the work may therefore be far from a real surface's, and so may the line-up where the crystals hardly bond.", "The slab of SiO₂ carries a field, by which its levels are put 1.41 eV higher at the interface than in its middle. The values are less sure for that.", "Alone, the slab of SiO₂ has states deep in its gap, as a face that isn't fully reconstructed does. Its bare levels, the dipole and the work may therefore be far from a real surface's, and so may the line-up where the crystals hardly bond.", "The joined cell has next to no gap in r²SCAN, so the offsets depend on how the states there are filled.", "Alone, the slab of TeO₃ has rearranged, moving an atom of O by 1.6 Å. Its bare levels are that slab's, and the work is measured against it.", "Alone, the slab of SiO₂ has rearranged, moving an atom of O by 1.3 Å. Its bare levels are that slab's, and the work is measured against it."]}, "run_times": ["structure search with the learned potential PET-MAD and D3 (132 atoms): 570 s on 16 vCPUs (AMD EPYC).", "r²SCAN+rVV10 potentials and edges of a bulk crystal in our DFT code, 2 runs (8 to 12 atoms): 4 to 7 s each on 16 vCPUs (AMD EPYC, Intel Xeon).", "HSE06 band edges of a bulk crystal in our DFT code, 2 runs (8 to 12 atoms): 8 to 11 s each on 16 vCPUs (AMD EPYC).", "r²SCAN+rVV10 relaxation of a slab in our DFT code, 3 runs (60 to 132 atoms): 163 to 444 s each on 16 vCPUs (Intel Xeon).", "r²SCAN+rVV10 single point of a slab in our DFT code, 3 runs (60 to 132 atoms): 36 to 149 s each on 16 vCPUs (Intel Xeon)."]}